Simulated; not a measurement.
{"formula": "Ca3Pd8Zn", "space_group": "R3m", "property": "Bader charges", "method": {"name": "r²SCAN, with Bader's analysis of the density", "program": "our DFT code", "known_error": "In our tests on over 100 crystals, our DFT code's and VASP's mean charges of an element differed by 0.01 e in the median, and by about 0.3 e at most, in perchlorates, where our DFT code's match a calculation with all the electrons."}, "notes": ["Sites are numbered by element in the order of the structure's list, and are given only where an element's atoms differ by 0.05 e or more.", "A Bader charge is not an oxidation state: in a salt it's usually smaller, and in an alloy it also counts how the atoms share the space.", "Our own script averages the atoms' charges, and gives any maximum of the density on a bond between two like atoms of a non-metal or metalloid to those atoms.", "Electrons between the atoms, as in an electride, count as an atom's unless the density has a maximum there."], "structure": {"cell": {"a": 5.367, "c": 26.225}, "sites": [["Ca", "3a", 0, 0, 0], ["Ca", "3a", 0, 0, 0.1294], ["Ca", "3a", 0, 0, 0.5152], ["Pd", "3a", 0, 0, 0.3165], ["Pd", "3a", 0, 0, 0.8172], ["Pd", "9b", 0.1677, 0.8323, 0.3993], ["Pd", "9b", 0.1665, 0.8335, 0.9014], ["Zn", "3a", 0, 0, 0.6422]], "relaxed_in": "r²SCAN", "starting_structure": "a guess, made by putting other elements into a known structure and scaling its cell"}, "values": {"mean_charges_e": {"Ca": 1.39, "Pd": -0.55, "Zn": 0.23}, "charges_of_unlike_sites_e": {"Pd1": -0.43, "Pd2": -0.65, "Pd3": -0.57, "Pd4": -0.54}, "mean_basin_volumes_Å3": {"Ca": 13.3, "Pd": 20.1, "Zn": 17.3}}, "ground_state": {"method": "r²SCAN", "program": "our DFT code", "energy_above_hull_meV_per_atom": 82, "magnetic_order": "none"}, "run_times": {"this_property": ["Our DFT code, r²SCAN single point with Bader charges (12 atoms, 500 k-points): 44 s on 4 vCPUs (AMD EPYC)."]}}